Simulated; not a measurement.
{"formula": "Ca6Au3Ge5", "space_group": "Cm", "property": "plasma frequency and Fermi velocity", "method": {"name": "r²SCAN", "program": "The DFT code and BoltzTraP2 26.3.1", "known_error": "In our tests on 28 metals, its plasma frequencies missed the measured ones by 13% in the median and were mostly too high, most of all in the magnets Fe and FeSn, at 1.7 and 2.6 times the measured."}, "notes": ["BoltzTraP2 interpolated the bands from 198 irreducible k-points. The sums over the Fermi surface are at 300 K, without spin–orbit coupling. The plasma frequency is Drude's, unscreened. All electrons are taken to have one mean free path λ, which isn't calculated. Correlations that make electrons heavier are left out."], "structure": {"cell": {"a": 10.83, "b": 4.494, "c": 14.344, "beta": 110.14}, "sites": [["Ca", "2a", 0, 0, 0], ["Ca", "2a", 0.0615, 0, 0.5382], ["Ca", "2a", 0.1422, 0, 0.3086], ["Ca", "2a", 0.2058, 0, 0.8476], ["Ca", "2a", 0.3451, 0, 0.1553], ["Ca", "2a", 0.8616, 0, 0.696], ["Au", "2a", 0.3537, 0, 0.5426], ["Au", "2a", 0.4922, 0, 0.3825], ["Au", "2a", 0.8385, 0, 0.3081], ["Ge", "2a", 0.4962, 0, 0.8477], ["Ge", "2a", 0.5742, 0, 0.6975], ["Ge", "2a", 0.6301, 0, 0.1465], ["Ge", "2a", 0.7082, 0, 0.9983], ["Ge", "2a", 0.7453, 0, 0.4665]], "relaxed_in": "r²SCAN", "starting_structure": "a guess, made by putting other elements into another crystal's structure, and relaxing or resizing it with learned potentials"}, "values": {"plasma_frequency_eV": 2.49, "rms_fermi_velocity_1e5_m_per_s": 4.0, "resistivity_times_mean_free_path_1e-16_ohm_m2": 34.8, "lowest_plasma_frequency_eV": 1.02, "highest_plasma_frequency_eV": 3.81, "resistivity_times_mean_free_path_along_best_axis_1e-16_ohm_m2": 15.2, "resistivity_times_mean_free_path_along_worst_axis_1e-16_ohm_m2": 185}, "ground_state": {"method": "r²SCAN", "program": "dft", "energy_above_hull_meV_per_atom": 6, "magnetic_order": "none"}, "notes_on_the_results": {"notes": ["The plasma frequency is 3.81 eV along b, 1.74 at 8° from a and 1.02 at 8° from the normal to the ab plane, with a root mean square of 2.49. On their own k-mesh, these sums have 0.35 states per eV and atom at the Fermi level.", "The resistivity times λ is 15.2 × 10⁻¹⁶ Ω m² along b, 66.7 at 10° from a and 185 at 10° from the normal to the ab plane, with a harmonic mean of 34.8."]}, "run_times": {"this_property": ["r²SCAN single point with band energies, 3 runs (14 atoms, 144 k-points): from 24 s (bands at 82 k-points) to 58 s (bands at 320 k-points) on 16 vCPUs (AMD EPYC), summing to 2.2 min.", "BoltzTraP2, band interpolation and Boltzmann transport, 2 runs (14 atoms, 5 bands): 2 s (82 irreducible k-points) and 2 s (198 irreducible k-points) on 4 vCPUs (Intel Xeon).", "Together these used 35 vCPU-minutes."]}}